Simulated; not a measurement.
{"material": "P-3m1 GeSb₄Te₇(0001) on P4₂/mnm GeO₂(100)", "family": "junctions of semiconductors and insulators", "design": {"substrate": "GeO2", "film": "GeSb4Te7", "fit": 1}, "method": "Our DFT code. r²SCAN+rVV10 with PAW at 480 eV and a dipole correction, on two stoichiometric slabs that meet at one interface, in vacuum. A metal's slab is about 12 Å thick, and another's about 18 to 22 Å, or less in the densest crystals. The learned potential PET-MAD, with D3, thins the strained film, relaxes each slab's far face, and searches the placings of a few stored endings. It moves a magnetic metal, and some other magnets, only as a whole, and those thin as a usual metal does. For up to three pairs of endings, DFT then relaxes up to 6 Å on each side of the interface, with the rest of the film rigid, and the same atoms of each slab alone. The values are those of the pair with the highest work of separation less the cost of its two cuts, which is the potential's less what the bare slabs gain in DFT. Band edges are the unstrained bulk crystals' in HSE06, plus spin–orbit shifts from r²SCAN in VASP where an element is as heavy as Cu (in a magnet, only with Se, Br, Te or I). They are lined up by the atoms' potentials in each slab's middle, and followed to the interface along any field there. Where a metal's carriers enter r²SCAN's own bands, they are read just behind the relaxed atoms. The crystals were relaxed once beforehand in VASP's r²SCAN+rVV10, and PET-MAD ranked their faces.", "check_against_measurements": {"summary": "The valence offsets were compared with published measurements on 103 pairs, whatever face was measured, and the conduction offsets on 40, many of them derived from measured gaps. They were 0.91 and 0.93 eV off (root mean square). Half of the valence offsets were within 0.38 eV, but 19 missed by over 1 eV, and the worst by 3.9 eV. Sorted afterwards, those with a face that is said to be made neutral by a partly filled plane, or with a warning of a field, did no better than predicting no change, and those with a gap of over 6 eV were about 1.2 eV off. The work and the dipole are unchecked. About a fifth of the library was added after this comparison: most of its magnets, ordered alloys and semimetals, every crystal of over 24 atoms, and those with Pr, Nd or a noble gas.", "properties": {"valence offset": {"bar": "missed, with a mean error in a change of 0.92 eV, against a bar of 0.35 and 1.76 for predicting no change", "least_change_taken_as_resolved": "0.95 eV"}, "conduction offset": {"bar": "missed, with a mean error in a change of 0.70 eV, against a bar of 0.35 and 1.42 for predicting no change", "least_change_taken_as_resolved": "0.95 eV"}}}, "no_result": "The band edges of bulk GeSb₄Te₇ couldn't be calculated, so no DFT was run on the interface. The electrons did not reach self-consistency.", "run_times": ["r²SCAN+rVV10 potentials and edges of a bulk crystal in our DFT code, 2 runs (6 to 12 atoms): 4 to 17 s each on 16 vCPUs (AMD EPYC).", "HSE06 band edges of a bulk crystal in our DFT code, 2 runs (6 to 12 atoms): 5 to 36 s each on 16 vCPUs (AMD EPYC).", "structure search with the learned potential PET-MAD and D3 (168 atoms): 535 s on 16 vCPUs (AMD EPYC)."]}